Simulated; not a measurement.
{"subject": "Diffusion of Zr along the coincidence interface of Rh(111) with O-terminated α-quartz SiO2(0001)", "series": ["Solutes and the host's own atoms diffusing along the coincidence interface of Rh(111) with O-terminated α-quartz SiO2(0001), in which the moving element changes", "Diffusion of Zr along interfaces of Rh (fcc), in which the liner or cap changes"], "method": "Plane-wave PAW r²SCAN, at a cutoff of 540 eV, with no spin–orbit coupling, zero-point energy, tunnelling or entropy. The periodic cell has 160 sites and one defect, 9.7 Å from its images. Its size is fixed, as are the atoms at its second interface, 14.8 Å away through the Rh and 11.1 Å on the other side. The perfect crystal's cell has 108 sites, and meshes that are about as dense. A learned potential proposed the defect's forms and the hops between them, some of several atoms at once, from 4.5 Å into the Rh, where heights are negative, to 1.0 Å beyond the interface. The guest wasn't tried on the sites of the SiO2 or inside that, where it may lie lower. An optimiser of ours then relaxed on r²SCAN's forces the forms that might be lowest, and the forms and saddles of the lowest routes, aiming at 0.03 eV/Å, on 6 k-points and with a Gaussian smearing of 0.25 eV. Those runs had no spin. It passed by those of the host's hops that the potential, corrected by the case's DFT results, put about 0.3 eV or more under their route's top. For some lesser hop it found only a path that stays under the route's top, and no saddle. Hops in which atoms pass from site to site in a ring round the cell were left out. Each relaxed hop was traced from end to end, in steps that move no atom by more than about 1 Å, so a short one may have no points but its ends and its top. No frequencies were calculated. Each energy is a single point on 28 k-points, with a search for lower electronic states, extrapolated from a smearing of 0.15 eV. There the program solves a few k-points and interpolates to the rest, and the search's trials take a coarser mesh. The other methods are such single points on r²SCAN's deciding structures, on 28 k-points, scaled to their own volume of Rh: PBEsol (510 eV, lengths × 0.9943) and RPBE (510 eV, lengths × 1.0142). Lengths, charges and moments are r²SCAN's. A route is a chain of hops that carries Zr on without end, at least partly along the named direction, and its migration barrier is its highest point over that defect's lowest form. A guest and its vacancy or extra atom travel together, within about half the cell's width, so routes on which they part are left out. Each activation energy counts from the lowest state in its own cell, so where the interface binds the mover it can have a higher one than the crystal and still carry more. An activation energy adds the cost of forming that defect from the lowest state of Zr in the same cell, with the host's atoms taken from or given to the perfect crystal.", "known_errors": "In random cases without a gap, a second search, twice as hard and on another potential, changed the easiest direction's value by 0.03 eV on average (2% of the mean value), and by over 0.1 eV in 4 of 32, and the other direction's by 0.02 eV on average (1% of the mean value), and by over 0.1 eV in 3 of 32. In tests, mostly of metals' grain boundaries, a new search in a cell of about twice the area changed the easiest direction's value by 0.15 eV on average (8% of the mean value), and by over 0.1 eV in 7 of 12, and the other direction's by 0.13 eV on average (6% of the mean value), and by over 0.1 eV in 3 of 11. One ordered boundary or interface at 0 K isn't a real one, which is more disordered and has many routes.", "lab_check": "This sort missed its lab check, of activation energies along wires' interfaces. Differences between liners or caps were off by 0.39 eV, or 128% of their measured size. Real liners and caps are often amorphous, and ours are crystals.", "clean_interface": {"method": "r²SCAN", "surface_cells_of_wire_and_partner": [13, 4], "angle_between_their_shortest_lattice_vectors_deg": 13.9, "wire_strain_percent": 0, "partner_principal_strains_percent": [-1.5, -1.5], "wire_thickness_A": 14.8, "partner_thickness_A": 11.1, "wire_atoms_in_a_full_layer": 13, "wire_atoms_added_at_the_interface": 1, "wires_outer_layers": [{"atoms": 1, "spacing_from_the_partners_first_layer_A": -0.61}, {"atoms": 13, "spacing_from_the_partners_first_layer_A": 1.71}], "pairs_across_the_interface": {"Rh-O": {"shortest_A": 1.97, "within_2.5_A": {"pairs_per_nm2": 20.9, "mean_A": 2.13}}, "Rh-Si": {"shortest_A": 2.73, "within_3.04_A": {"pairs_per_nm2": 3.7, "mean_A": 2.9}}}, "work_of_parting_one_layer_within_the_wire_J_m2": 4.72, "found_by": "learned potentials' searches over translations and the number of the wire's atoms, with the lowest forms relaxed in r²SCAN. The orientation and termination were chosen, and the interface was kept sharp."}, "doubts": ["Some of these results are doubtful; see the notes after them."], "in_the_perfect_crystal": [{"defect": "Zr on a site", "searched": {"PET-MAD": {"starts": 5, "forms": 1}, "r²SCAN": {"forms": 1}}, "forms": [{"form": "A", "Zr": {"neighbours_A": {"Rh": [2.72, 2.72, 2.72, 2.72, 2.72, 2.72, 2.72, 2.72, 2.72, 2.72, 2.72, 2.72]}, "next_atom_beyond_those_A": 3.79, "Voronoi_volume_A3": 14.2, "from_the_nearest_Rh_site_A": 0.0, "Bader_charge_e": 1.73}, "over_the_lowest_form_eV": {"r²SCAN": 0.0}}], "lowest_form_over_the_lowest_state_of_Zr_here_eV": {"r²SCAN": 0.0, "PBEsol": 0.0, "RPBE": 0.0}}, {"defect": "Zr in place of Rh, with one Rh vacancy", "searched": {"PET-MAD": {"starts": 20, "forms": 4, "paths": 9}, "r²SCAN": {"forms": 3, "paths": 2, "further_tops_looked_at": 1}}, "forms": [{"form": "A", "Zr": {"neighbours_A": {"Rh": [2.7, 2.7, 2.7, 2.7, 2.72, 2.72, 2.74, 2.74, 2.74, 2.74, 2.75, 2.78]}, "next_atom_beyond_those_A": 3.75, "Voronoi_volume_A3": 14.4, "from_the_nearest_Rh_site_A": 0.06, "Bader_charge_e": 1.74}, "emptiest_Rh_site_before_it_was_emptied": {"neighbours_A": {"Rh": [2.69, 2.69, 2.69, 2.69, 2.69, 2.69, 2.69, 2.69, 2.69, 2.69, 2.69, 2.69]}, "next_atom_beyond_those_A": 3.8, "Voronoi_volume_A3": 13.7}, "nearest_atom_to_that_site_now_A": 2.57, "Zr_to_that_A": 5.32, "over_the_lowest_form_eV": {"r²SCAN": 0.0}}, {"form": "B", "Zr": {"neighbours_A": {"Rh": [2.65, 2.65, 2.65, 2.65, 2.72, 2.72, 2.79, 2.79, 2.8, 2.8, 2.86]}, "next_atom_beyond_those_A": 3.62, "Voronoi_volume_A3": 15.7, "from_the_nearest_Rh_site_A": 0.19, "Bader_charge_e": 1.74}, "emptiest_Rh_site_before_it_was_emptied": {"neighbours_A": {"Rh": [2.69, 2.69, 2.69, 2.69, 2.69, 2.69, 2.69, 2.69, 2.69, 2.69, 2.69, 2.69]}, "next_atom_beyond_those_A": 3.8, "Voronoi_volume_A3": 13.7}, "nearest_atom_to_that_site_now_A": 2.5, "Zr_to_that_A": 2.5, "over_the_lowest_form_eV": {"r²SCAN": 0.0}}, {"form": "C", "Zr": {"neighbours_A": {"Rh": [2.71, 2.72, 2.72, 2.72, 2.72, 2.72, 2.72, 2.72, 2.72, 2.72, 2.74, 2.74]}, "next_atom_beyond_those_A": 3.78, "Voronoi_volume_A3": 14.3, "from_the_nearest_Rh_site_A": 0.01, "Bader_charge_e": 1.73}, "emptiest_Rh_site_before_it_was_emptied": {"neighbours_A": {"Rh": [2.69, 2.69, 2.69, 2.69, 2.69, 2.69, 2.69, 2.69, 2.69, 2.69, 2.69, 2.69]}, "next_atom_beyond_those_A": 3.8, "Voronoi_volume_A3": 13.7}, "nearest_atom_to_that_site_now_A": 2.63, "Zr_to_that_A": 4.65, "over_the_lowest_form_eV": {"r²SCAN": 0.2}}], "lowest_form_over_the_lowest_state_of_Zr_here_eV": {"r²SCAN": 1.65, "PBEsol": 1.87, "RPBE": 1.56}, "main_hops": [{"hop": 1, "between_forms": ["B", "B"], "atoms_that_move_A": [["Zr", 2.32]], "Zr_at_the_top": {"neighbours_A": {"Rh": [2.49, 2.49, 2.49, 2.49]}, "next_atom_beyond_those_A": 2.96, "Voronoi_volume_A3": 17.7, "Bader_charge_e": 1.75}, "top_over_its_two_ends_eV": {"r²SCAN": [0.96, 0.96]}, "top_over_the_lowest_form_eV": {"r²SCAN": 0.97}}, {"hop": 2, "between_forms": ["B", "C"], "atoms_that_move_A": [["Rh", 2.59]], "Rh_at_the_top": {"neighbours_A": {"Rh": [2.46, 2.46, 2.47, 2.48]}, "next_atom_beyond_those_A": 2.86, "Voronoi_volume_A3": 17.2, "Bader_charge_e": 0.02}, "top_over_its_two_ends_eV": {"r²SCAN": [1.81, 1.61]}, "top_over_the_lowest_form_eV": {"r²SCAN": 1.81}}], "lowest_route_in_any_direction": {"hops_in_a_repeat": 7, "repeat_A": 2.69, "highest_hop": 2, "migration_barrier_eV": {"r²SCAN": 1.81, "PBEsol": 1.94, "RPBE": 1.67}}}, {"defect": "Zr as an interstitial, or on a site beside an interstitial Rh atom", "not_calculated": "The learned potential put this defect's forms, and any routes that it found, over 1 eV above another's."}], "at_the_interface": [{"defect": "Zr on a site", "searched": {"PET-MAD": {"starts": 42, "forms": 26}, "r²SCAN": {"forms": 4}}, "forms": [{"form": "A", "Zr": {"height_A": 1.3, "neighbours_A": {"O": [2.02, 2.08, 2.14, 2.28, 2.54], "Rh": [2.45]}, "next_atom_beyond_those_A": 2.92, "Voronoi_volume_A3": 12.2, "from_the_nearest_Rh_site_A": 0.27, "Bader_charge_e": 2.35}, "host_atoms_well_off_their_sites": 2, "over_the_lowest_form_eV": {"r²SCAN": 0.0}}], "lowest_form_over_the_lowest_state_of_Zr_here_eV": {"r²SCAN": 0.0, "PBEsol": 0.0, "RPBE": 0.0}}, {"defect": "Zr in place of Rh, with one Rh vacancy", "searched": {"PET-MAD": {"starts": 292, "forms": 330, "paths": 289}, "r²SCAN": {"forms": 24, "paths": 14, "further_tops_looked_at": 5}}, "forms": [{"form": "A", "Zr": {"height_A": 0.36, "neighbours_A": {"O": [2.06, 2.07, 2.17, 2.23]}, "next_atom_beyond_those_A": 2.6, "Voronoi_volume_A3": 13.0, "from_the_nearest_Rh_site_A": 1.46, "Bader_charge_e": 2.34}, "emptiest_Rh_site_before_it_was_emptied": {"height_A": 1.38, "neighbours_A": {"O": [1.97, 2.06, 2.07, 2.1]}, "next_atom_beyond_those_A": 2.46, "Voronoi_volume_A3": 12.4}, "nearest_atom_to_that_site_now_A": 1.88, "Zr_to_that_A": 4.47, "host_atoms_well_off_their_sites": 1, "over_the_lowest_form_eV": {"r²SCAN": 0.0}}, {"form": "B", "Zr": {"height_A": -0.35, "neighbours_A": {"O": [2.0, 2.08, 2.32]}, "next_atom_beyond_those_A": 2.59, "Voronoi_volume_A3": 13.9, "from_the_nearest_Rh_site_A": 0.86, "Bader_charge_e": 2.23}, "emptiest_Rh_site_before_it_was_emptied": {"height_A": -1.01, "neighbours_A": {"O": [2.04]}, "next_atom_beyond_those_A": 2.59, "Voronoi_volume_A3": 13.3}, "nearest_atom_to_that_site_now_A": 1.96, "Zr_to_that_A": 2.3, "host_atoms_well_off_their_sites": 1, "over_the_lowest_form_eV": {"r²SCAN": 1.33}}, {"form": "C", "Zr": {"height_A": -0.47, "neighbours_A": {"O": [2.1, 2.12]}, "next_atom_beyond_those_A": 2.65, "Voronoi_volume_A3": 15.5, "from_the_nearest_Rh_site_A": 0.51, "Bader_charge_e": 2.08}, "emptiest_Rh_site_before_it_was_emptied": {"height_A": -0.91, "neighbours_A": {"O": [2.27], "Rh": [2.61, 2.64, 2.65, 2.65, 2.69, 2.7, 2.74, 2.77, 2.79]}, "next_atom_beyond_those_A": 3.1, "Voronoi_volume_A3": 14.9}, "nearest_atom_to_that_site_now_A": 2.55, "Zr_to_that_A": 2.63, "over_the_lowest_form_eV": {"r²SCAN": 1.35}}, {"form": "D", "Zr": {"height_A": -0.38, "neighbours_A": {"O": [1.98, 2.09]}, "next_atom_beyond_those_A": 2.67, "Voronoi_volume_A3": 15.1, "from_the_nearest_Rh_site_A": 0.73, "Bader_charge_e": 2.12}, "emptiest_Rh_site_before_it_was_emptied": {"height_A": -0.93, "neighbours_A": {"O": [2.0]}, "next_atom_beyond_those_A": 2.62, "Voronoi_volume_A3": 13.0}, "nearest_atom_to_that_site_now_A": 2.14, "Zr_to_that_A": 2.27, "over_the_lowest_form_eV": {"r²SCAN": 1.4}}, {"form": "E", "Zr": {"height_A": -0.59, "neighbours_A": {"O": [2.02, 2.27]}, "next_atom_beyond_those_A": 2.52, "Voronoi_volume_A3": 15.2, "from_the_nearest_Rh_site_A": 0.59, "Bader_charge_e": 2.03}, "emptiest_Rh_site_before_it_was_emptied": {"height_A": -1.0, "neighbours_A": {"O": [2.17]}, "next_atom_beyond_those_A": 2.61, "Voronoi_volume_A3": 13.4}, "nearest_atom_to_that_site_now_A": 2.18, "Zr_to_that_A": 2.54, "over_the_lowest_form_eV": {"r²SCAN": 2.34}}], "main_hops": [{"hop": 1, "between_forms": ["B", "E"], "atoms_that_move_A": [["Zr", 1.98], ["O", 0.91]], "Zr_at_the_top": {"height_A": -0.49, "neighbours_A": {"O": [1.97, 2.22]}, "next_atom_beyond_those_A": 2.47, "Voronoi_volume_A3": 15.7, "Bader_charge_e": 2.15}, "top_over_its_two_ends_eV": {"r²SCAN": [1.5, 0.48]}, "top_over_the_lowest_form_eV": {"r²SCAN": 2.83}}, {"hop": 2, "between_forms": ["C", "D"], "atoms_that_move_A": [["Rh", 2.83]], "Rh_at_the_top": {"height_A": -1.15, "neighbours_A": {"O": [2.1], "Rh": [2.33, 2.49, 2.78, 2.84], "Zr": [2.67]}, "next_atom_beyond_those_A": 3.18, "Voronoi_volume_A3": 17.5, "Bader_charge_e": 0.04}, "top_over_its_two_ends_eV": {"r²SCAN": [1.66, 1.62]}, "top_over_the_lowest_form_eV": {"r²SCAN": 3.02}}], "lowest_route_along_[-101]": {"hops_in_a_repeat": 22, "repeat_A": {"[-101]": 9.41, "[1-21]": 2.33}, "highest_hop": 2, "migration_barrier_eV": {"r²SCAN": 3.02, "PBEsol": 3.58, "RPBE": 3.11}}, "lowest_route_along_[1-21]": {"hops_in_a_repeat": 22, "repeat_A": {"[-101]": 9.41, "[1-21]": 2.33}, "highest_hop": 2, "migration_barrier_eV": {"r²SCAN": 3.02, "PBEsol": 3.58, "RPBE": 3.11}}}, {"defect": "Zr as an interstitial, or on a site beside an interstitial Rh atom", "searched": {"PET-MAD": {"starts": 313, "forms": 91, "paths": 80}, "r²SCAN": {"forms": 8, "paths": 4, "further_tops_looked_at": 18}}, "forms": [{"form": "A", "Zr": {"height_A": 1.26, "neighbours_A": {"O": [2.0, 2.03, 2.17, 2.35, 2.53], "Rh": [2.49]}, "next_atom_beyond_those_A": 2.95, "Voronoi_volume_A3": 12.3, "from_the_nearest_Rh_site_A": 2.38, "Bader_charge_e": 2.33}, "host_atoms_well_off_their_sites": 4, "over_the_lowest_form_eV": {"r²SCAN": 0.0}}, {"form": "B", "Zr": {"height_A": 1.1, "neighbours_A": {"O": [1.97, 2.05, 2.11, 2.23], "Rh": [2.44]}, "next_atom_beyond_those_A": 2.72, "Voronoi_volume_A3": 12.1, "from_the_nearest_Rh_site_A": 2.27, "Bader_charge_e": 2.3}, "host_atoms_well_off_their_sites": 4, "over_the_lowest_form_eV": {"r²SCAN": 0.41}}, {"form": "C", "Zr": {"height_A": 0.98, "neighbours_A": {"O": [2.0, 2.14, 2.24, 2.28], "Rh": [2.46]}, "next_atom_beyond_those_A": 2.64, "Voronoi_volume_A3": 12.0, "from_the_nearest_Rh_site_A": 2.2, "Bader_charge_e": 2.23, "moment_muB": -0.0}, "over_the_lowest_form_eV": {"r²SCAN": 1.41}}], "main_hops": [{"hop": 1, "between_forms": ["C", "B"], "atoms_that_move_A": [["Zr", 3.73], ["O", 0.87]], "Zr_at_the_top": {"height_A": 1.01, "neighbours_A": {"O": [2.03, 2.03]}, "next_atom_beyond_those_A": 2.37, "Voronoi_volume_A3": 13.2, "Bader_charge_e": 2.18}, "top_over_its_two_ends_eV": {"r²SCAN": [0.59, 1.59]}}], "lowest_route_along_[-101]": {"hops_in_a_repeat": 5, "repeat_A": {"[-101]": 6.72, "[1-21]": 6.98}, "highest_hop": 1}, "lowest_route_along_[1-21]": {"hops_in_a_repeat": 5, "repeat_A": {"[-101]": 6.72, "[1-21]": 6.98}, "highest_hop": 1}}], "result": {"in the perfect crystal": {"carried_in_r²SCAN_by": "Zr in place of Rh, with one Rh vacancy", "activation_energy_eV": {"r²SCAN": 3.46, "PBEsol": 3.8, "RPBE": 3.23}}, "along [-101]": {"carried_in_r²SCAN_by": "Zr as an interstitial, or on a site beside an interstitial Rh atom", "activation_energy_eV": {"r²SCAN": 2.93, "PBEsol": 3.27, "RPBE": 2.95}}, "along [1-21]": {"carried_in_r²SCAN_by": "Zr as an interstitial, or on a site beside an interstitial Rh atom", "activation_energy_eV": {"r²SCAN": 2.93, "PBEsol": 3.27, "RPBE": 2.95}}, "segregation_energy_eV_negative_if_bound": {"r²SCAN": -3.61, "PBEsol": -3.65, "RPBE": -3.45}, "easiest_top_over_the_lowest_state_in_the_perfect_crystal_eV": {"r²SCAN": -0.68, "PBEsol": -0.37, "RPBE": -0.5}, "easiest_direction_less_the_perfect_crystal_eV": {"r²SCAN": -0.54, "PBEsol": -0.53, "RPBE": -0.27}, "agreement": "The methods agree on the sign. In r²SCAN, PBEsol and RPBE the activation energy is lower along the interface. They span 0.27 eV, or 50% of the largest.", "with_the_segregation_energy_counted": {"about": "That difference plus the segregation energy is the change in the activation energy of the flux of Zr, while it's dilute and in equilibrium with the perfect crystal. A strongly bound one soon fills its sites, and then gains less.", "easiest_direction_less_the_perfect_crystal_eV": {"r²SCAN": -4.14, "PBEsol": -4.18, "RPBE": -3.72}, "agreement": "The methods agree on the sign. In r²SCAN, PBEsol and RPBE that flux has a lower activation energy along the interface. They span 0.46 eV, or 11% of the largest."}, "log10_rates": {"about": "The common logarithm of (kT/h) exp(−E/kT), per second, with that activation energy as E. The prefactor is assumed, and entropies and correlation are left out, so it may be off by a few powers of ten.", "at_100_C": {"easiest direction": {"r²SCAN": -26.7, "PBEsol": -31.3, "RPBE": -27.0, "spread": 4.6}, "perfect crystal": {"r²SCAN": -33.8, "PBEsol": -38.4, "RPBE": -30.7, "spread": 7.7}}, "at_400_C": {"easiest direction": {"r²SCAN": -8.8, "PBEsol": -11.3, "RPBE": -8.9, "spread": 2.5}, "perfect crystal": {"r²SCAN": -12.8, "PBEsol": -15.3, "RPBE": -11.0, "spread": 4.3}}}}, "structures": {"of": "Zr as an interstitial, or on a site beside an interstitial Rh atom, at the interface, relaxed in r²SCAN", "cell_A": [[9.4058, 2.3273, 0.0], [-6.7184, 6.982, 0.0], [1.2485, 0.1723, 25.9086]], "interface_at_z_A": 12.95, "symbols": "Si Si Si Si O O O O O O O O Rh Rh Rh Rh Rh Rh Rh Rh Rh Rh Rh Rh Rh O O O O O O O O Si Si Si Si O O O O O O O O Si Si Si Si O O O O O O O O Si Si Si Si O O O O O O O O Si Si Si Si O O O O O O O O Rh Rh Rh Rh Rh Rh Rh Rh Rh Rh Rh Rh Rh Rh Rh Rh Rh Rh Rh Rh Rh Rh Rh Rh Rh Rh Rh Rh Rh Rh Rh Rh Rh Rh Rh Rh Rh Rh Rh Rh Rh Rh Rh Rh Rh Rh Rh Rh Rh Rh Rh Rh Rh Rh Rh Rh Rh Rh Rh Rh Rh Rh Rh Rh Rh Rh Rh Rh Rh Rh Rh Rh Rh Rh Rh Rh Rh Rh Rh Zr", "lowest_form_A": [[6.76, 2.8, 22.11], [3.54, 5.82, 22.06], [2.09, 1.31, 22.21], [-1.37, 5.14, 22.06], [6.55, 1.61, 23.21], [3.37, 4.38, 22.75], [-4.51, 6.91, 23.08], [-1.42, 3.8, 22.94], [-1.53, 6.42, 23.09], [1.36, 2.38, 23.24], [3.61, 6.9, 23.31], [6.4, 4.16, 22.87], [-2.98, 6.44, 24.56], [2.43, 1.87, 24.94], [1.06, 4.14, 24.84], [-0.33, 6.39, 24.82], [5.12, 1.81, 24.82], [3.71, 4.15, 24.73], [2.33, 6.46, 24.86], [1.05, 8.77, 24.84], [6.4, 4.16, 24.82], [5.03, 6.44, 24.83], [3.72, 8.83, 24.82], [-0.25, 1.8, 24.83], [-1.66, 4.07, 24.86], [5.04, 1.44, 13.66], [0.96, 4.08, 14.78], [9.66, 1.54, 14.01], [6.51, 5.89, 13.99], [0.53, 6.67, 14.15], [3.93, 3.8, 13.7], [-3.59, 6.2, 14.39], [7.98, 3.64, 14.05], [1.24, 5.62, 15.16], [4.39, 2.61, 14.68], [-3.33, 4.74, 15.0], [8.96, 2.64, 14.9], [5.58, 3.09, 15.66], [2.8, 5.96, 15.34], [0.56, 1.52, 15.51], [-1.69, 4.89, 15.6], [0.53, 5.68, 16.66], [3.21, 1.9, 15.54], [5.2, 6.47, 16.2], [8.05, 2.1, 16.11], [6.64, 2.55, 16.75], [3.69, 6.11, 16.67], [1.92, 1.61, 16.46], [-0.85, 4.98, 17.07], [-0.73, 8.24, 17.43], [3.6, 4.75, 17.52], [-4.76, 7.18, 17.25], [-0.94, 3.44, 17.5], [-1.6, 5.91, 18.12], [1.86, 2.77, 17.58], [3.18, 7.33, 17.58], [6.88, 3.71, 17.83], [-1.06, 7.33, 18.7], [2.58, 3.91, 18.47], [3.84, 8.59, 18.34], [7.47, 5.0, 18.56], [-2.31, 7.95, 19.48], [1.4, 4.82, 19.1], [9.32, 2.39, 19.01], [6.25, 5.95, 18.97], [0.26, 7.11, 19.61], [3.46, 3.36, 19.69], [4.83, 8.07, 19.48], [-1.05, 2.32, 19.86], [1.04, 5.86, 20.29], [4.3, 2.24, 20.47], [5.7, 6.9, 20.16], [9.12, 3.3, 20.34], [5.79, 2.71, 20.81], [2.35, 6.33, 21.06], [1.21, 1.27, 20.86], [-2.49, 5.29, 20.92], [0.07, 5.15, 21.34], [3.57, 1.75, 21.81], [4.87, 5.99, 21.17], [8.27, 2.63, 21.52], [-2.92, 5.51, 1.04], [2.51, 0.85, 1.03], [1.16, 3.2, 1.1], [-0.22, 5.51, 1.02], [-1.54, 7.82, 1.1], [3.83, 3.19, 1.03], [2.48, 5.5, 1.1], [1.16, 7.85, 1.04], [6.52, 3.2, 1.03], [5.14, 5.52, 1.04], [3.84, 7.84, 1.05], [-0.19, 0.84, 1.09], [-1.56, 3.19, 1.09], [-1.56, 4.7, 3.25], [-2.88, 7.03, 3.26], [2.49, 2.38, 3.23], [1.14, 4.71, 3.25], [-0.2, 7.03, 3.24], [5.18, 2.38, 3.25], [3.83, 4.7, 3.24], [2.49, 7.03, 3.26], [7.86, 2.37, 3.23], [6.52, 4.7, 3.24], [-4.24, 4.72, 3.22], [-5.57, 7.03, 3.24], [-0.2, 2.38, 3.25], [-0.2, 3.92, 5.43], [-1.54, 6.24, 5.44], [3.83, 1.59, 5.44], [2.49, 3.92, 5.42], [1.15, 6.25, 5.43], [6.52, 1.59, 5.43], [5.18, 3.92, 5.43], [3.83, 6.24, 5.44], [2.49, 8.57, 5.44], [7.86, 3.92, 5.43], [-2.9, 3.92, 5.43], [-4.23, 6.24, 5.44], [1.15, 1.59, 5.43], [1.14, 3.14, 7.61], [-0.2, 5.46, 7.61], [-1.54, 7.78, 7.63], [3.82, 3.14, 7.62], [2.49, 5.46, 7.63], [1.15, 7.78, 7.63], [6.53, 3.13, 7.62], [5.18, 5.47, 7.62], [3.83, 7.8, 7.63], [-0.19, 0.81, 7.62], [-1.53, 3.12, 7.61], [-2.89, 5.45, 7.62], [2.48, 0.81, 7.62], [2.49, 2.35, 9.81], [1.19, 4.7, 9.82], [-0.2, 6.99, 9.78], [5.18, 2.36, 9.76], [3.83, 4.69, 9.77], [2.47, 7.0, 9.84], [7.87, 2.31, 9.82], [6.52, 4.65, 9.82], [5.17, 7.0, 9.82], [-5.57, 6.98, 9.83], [-0.2, 2.33, 9.78], [-1.56, 4.66, 9.77], [-2.89, 6.98, 9.78], [3.82, 1.54, 11.88], [2.49, 3.9, 12.01], [1.1, 6.24, 12.06], [6.49, 1.59, 11.92], [5.14, 3.93, 11.92], [3.81, 6.23, 11.93], [2.54, 8.53, 12.0], [7.86, 3.84, 11.95], [-2.9, 3.86, 11.93], [-4.2, 6.22, 12.05], [1.18, 1.57, 11.93], [-0.18, 3.9, 11.89], [-1.54, 6.17, 11.9], [-1.53, 6.6, 14.39], [-0.77, 3.23, 14.22]], "top_of_the_easiest_route_A": [[6.76, 2.8, 22.11], [3.54, 5.82, 22.06], [2.09, 1.31, 22.21], [-1.37, 5.14, 22.06], [6.55, 1.61, 23.21], [3.37, 4.38, 22.75], [-4.51, 6.91, 23.08], [-1.42, 3.8, 22.94], [-1.53, 6.42, 23.09], [1.36, 2.38, 23.24], [3.61, 6.9, 23.31], [6.4, 4.16, 22.87], [-2.98, 6.44, 24.56], [2.43, 1.87, 24.94], [1.06, 4.14, 24.84], [-0.33, 6.39, 24.82], [5.12, 1.81, 24.82], [3.71, 4.15, 24.73], [2.33, 6.46, 24.86], [1.05, 8.77, 24.84], [6.4, 4.16, 24.82], [5.03, 6.44, 24.83], [3.72, 8.83, 24.82], [-0.25, 1.8, 24.83], [-1.66, 4.07, 24.86], [4.53, 1.55, 13.79], [0.92, 4.97, 13.58], [9.47, 1.79, 13.97], [6.39, 6.13, 14.04], [0.05, 7.25, 14.68], [3.32, 3.67, 14.63], [-3.9, 6.28, 14.29], [7.95, 4.0, 13.98], [0.88, 5.9, 14.92], [4.11, 2.38, 15.14], [-3.55, 4.93, 15.08], [8.95, 3.05, 14.82], [5.54, 3.03, 15.67], [2.41, 6.23, 15.37], [0.82, 1.57, 15.46], [-2.23, 5.27, 15.97], [0.33, 5.0, 16.17], [3.39, 1.49, 16.24], [4.81, 6.34, 15.95], [8.14, 2.54, 16.15], [6.68, 2.55, 16.77], [3.34, 6.08, 16.66], [1.83, 1.42, 16.7], [-1.03, 4.79, 16.98], [-0.46, 8.09, 17.34], [3.32, 4.61, 17.32], [-5.0, 6.93, 17.34], [-1.24, 3.26, 17.38], [-1.23, 5.76, 18.24], [1.67, 2.58, 17.82], [3.02, 7.13, 17.82], [6.59, 3.6, 17.99], [-0.89, 7.28, 18.66], [2.47, 3.82, 18.48], [3.65, 8.44, 18.5], [7.29, 4.92, 18.57], [-2.19, 7.95, 19.34], [1.38, 4.81, 19.11], [9.17, 2.33, 19.12], [6.14, 5.98, 18.96], [0.36, 7.19, 19.69], [3.51, 3.35, 19.61], [4.7, 8.04, 19.64], [-1.16, 2.3, 19.84], [1.05, 5.86, 20.3], [4.33, 2.2, 20.38], [5.67, 6.89, 20.21], [9.07, 3.34, 20.38], [5.8, 2.69, 20.81], [2.39, 6.32, 21.04], [1.16, 1.33, 20.87], [-2.48, 5.28, 20.91], [0.08, 5.17, 21.36], [3.56, 1.68, 21.69], [4.92, 5.94, 21.24], [8.29, 2.67, 21.6], [-2.91, 5.52, 1.04], [2.52, 0.86, 1.03], [1.17, 3.2, 1.1], [-0.21, 5.51, 1.02], [-1.53, 7.83, 1.1], [3.83, 3.2, 1.02], [2.49, 5.52, 1.1], [1.16, 7.86, 1.04], [6.53, 3.21, 1.03], [5.15, 5.52, 1.04], [3.86, 7.85, 1.05], [-0.18, 0.85, 1.1], [-1.55, 3.19, 1.09], [-1.53, 4.72, 3.25], [-2.86, 7.04, 3.26], [2.51, 2.39, 3.23], [1.17, 4.73, 3.24], [-0.18, 7.04, 3.24], [5.2, 2.39, 3.25], [3.86, 4.72, 3.23], [2.51, 7.05, 3.26], [7.88, 2.39, 3.23], [6.54, 4.72, 3.24], [-4.21, 4.73, 3.22], [-5.55, 7.05, 3.23], [-0.17, 2.4, 3.25], [-0.17, 3.94, 5.42], [-1.51, 6.27, 5.44], [3.86, 1.61, 5.43], [2.52, 3.94, 5.41], [1.18, 6.27, 5.43], [6.56, 1.61, 5.43], [5.21, 3.94, 5.42], [3.87, 6.27, 5.43], [2.52, 8.6, 5.43], [7.9, 3.94, 5.43], [-2.86, 3.94, 5.42], [-4.2, 6.26, 5.42], [1.18, 1.61, 5.43], [1.18, 3.17, 7.6], [-0.15, 5.5, 7.61], [-1.5, 7.8, 7.61], [3.87, 3.16, 7.61], [2.53, 5.49, 7.61], [1.19, 7.83, 7.62], [6.57, 3.17, 7.61], [5.22, 5.5, 7.6], [3.88, 7.83, 7.62], [-0.15, 0.84, 7.62], [-1.48, 3.16, 7.62], [-2.84, 5.48, 7.63], [2.52, 0.83, 7.63], [2.56, 2.38, 9.79], [1.21, 4.71, 9.75], [-0.14, 7.03, 9.81], [5.24, 2.34, 9.71], [3.88, 4.72, 9.75], [2.52, 7.06, 9.79], [7.92, 2.4, 9.83], [6.61, 4.74, 9.76], [5.23, 7.04, 9.8], [-5.52, 7.02, 9.83], [-0.14, 2.4, 9.83], [-1.48, 4.71, 9.82], [-2.84, 7.02, 9.8], [3.9, 1.64, 11.87], [2.57, 3.91, 11.95], [1.23, 6.23, 11.93], [6.6, 1.6, 11.94], [5.3, 3.87, 11.81], [3.9, 6.27, 11.94], [7.96, 3.95, 11.99], [-2.8, 3.96, 11.96], [-4.18, 6.25, 12.07], [1.24, 1.61, 11.92], [-0.09, 3.95, 11.98], [-1.5, 6.29, 11.97], [-1.86, 6.73, 14.44], [2.57, 8.58, 12.01], [4.87, 4.78, 13.96]]}, "notes_on_the_results": {"doubts": ["For Zr in place of Rh, with one Rh vacancy, at the interface: in its lowest form the two sides have sheared by 0.5 Å, which one defect couldn't do to a wide interface, so its energy depends on the cell's coverage.", "For Zr in place of Rh, with one Rh vacancy, at the interface: the host can rebuild around it into a structure that is 0.12 eV lower in r²SCAN, at the relaxations' settings. That was set aside, so its forms here are only metastable, and a route through rebuilt ones might have a lower top.", "For Zr as an interstitial, or on a site beside an interstitial Rh atom, at the interface: the host can rebuild around it into a structure that is 0.63 eV lower in r²SCAN, at the relaxations' settings. That was set aside, so its forms here are only metastable, and a route through rebuilt ones might have a lower top."]}, "run_times": ["search for forms and paths on the learned potential PET-MAD, 25 runs (107 to 161 atoms): 2 to 4,064 s each on 8 vCPUs (AMD EPYC, AMD EPYC 9755, Intel Xeon).", "search for forms and paths on the learned potential PET-MAD, 4 runs (159 to 161 atoms): 2 to 9,821 s each on 16 vCPUs (AMD EPYC, AMD EPYC 9755, Intel Xeon).", "force constants on the learned potential PET-MAD, from which DFT's optimiser starts, 19 runs (159 to 161 atoms): 54 to 360 s each on 8 vCPUs (AMD EPYC, AMD EPYC 9755, Intel Xeon).", "r²SCAN relaxations of forms, paths and saddles in the DFT code, 28 runs (159 to 161 atoms): 16 to 303 s each on one H100.", "r²SCAN single point, with a search for lower electronic states, in the DFT code, 19 runs (107 to 161 atoms): 38 to 112 s each on one H100.", "PBEsol stresses of the perfect crystal, for its lattice, in the DFT code (1 atoms): 6 s on 16 vCPUs (AMD EPYC).", "PBEsol single point, with a search for lower electronic states, in the DFT code, 11 runs (107 to 161 atoms): 22 to 30 s each on one H100.", "RPBE stresses of the perfect crystal, for its lattice, in the DFT code (1 atoms): 5 s on 16 vCPUs (AMD EPYC).", "RPBE single point, with a search for lower electronic states, in the DFT code, 10 runs (107 to 161 atoms): 24 to 39 s each on one H100.", "RPBE single point, with a search for lower electronic states, in the DFT code (160 atoms): 27 s on one H200.", "r²SCAN relaxations of forms, paths and saddles in the DFT code, 7 runs (107 to 108 atoms): 134 to 872 s each on 8 vCPUs (AMD EPYC 9755, Intel Xeon 6975P-C).", "r²SCAN single point, with a search for lower electronic states, in the DFT code (108 atoms): 37 s on one H200."]}